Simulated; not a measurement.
{"material": "P4/mcc NbTe₄(100) on C2/m Ga₂O₃(100)", "family": "metals on semiconductors and insulators", "design": {"substrate": "Ga2O3", "film": "NbTe4", "fit": 1}, "method": "One abrupt interface between two stoichiometric slabs in vacuum, at 0 K, with the film strained to the substrate. Indices are on the axes of each space group's standard setting. Each crystal was relaxed beforehand in r²SCAN+rVV10 in VASP. The learned potential PET-MAD ranked its faces and endings, and with D3 chose the arrangement, and but for magnetic metals and some other magnets set the film's thinning and inner displacements and each slab's far face, which DFT holds as they are. r²SCAN+rVV10 in our DFT code (PAW, 480 eV, dipole correction) relaxed up to 6 Å on each side of the interface, and the same atoms of each slab alone, for up to three pairs of endings. The values are those of the pair with the highest work of separation less the cost of its two cuts, which is the potential's less what the bare slabs gain in DFT. Band edges are those of the unstrained bulk crystals in HSE06, plus any spin–orbit shift from r²SCAN in VASP, lined up by the atoms' potentials in each slab's middle, and followed to the interface along any field there.", "check_against_measurements": {"summary": "The barriers were compared with published measurements on 249 pairs, whatever face was measured and with a pair's two barriers related by its measured gap, and were 0.45 eV off for electrons and 0.53 for holes (root mean square), with the largest misses on wide gaps. Their differences between two substrates under one metal beat predicting none, though for electrons only narrowly without the gaps of over 5 eV, but those between two metals on one substrate didn't: they were 0.44 eV off against 0.38, though 70% of those measured at 0.2 eV or more had the right sign. The works were compared with those of 62 pairs, mostly from liquid drops on ceramics or glass and then raised by 28% (the median by which the solid metals' calculated surface energies exceed their liquids' measured surface tensions), and were 0.76 J/m² too high on average, most of all on nitrides, SiC and diamond, and their differences were worse than predicting none (1.04 against 0.54 J/m²). The dipole is unchecked. Where two metals' barriers were calculated to differ by 0.65 eV or more, the measured difference was typically a third of that, so a ranking of metals is the calculation's, and may not hold in real contacts. The 25 electron barriers that were calculated at 0.6 eV or less, with 1.5 eV or more for holes, were 0.5 eV too low on average. About a fifth of the library was added after this comparison: most of its magnets, ordered alloys and semimetals, every crystal of over 24 atoms, and those with Pr, Nd or a noble gas. Eleven electron barriers with those metals, seven of them Cr's, were then 0.77 eV off, or 0.43 without Cr on BN, which was 2.2 eV too low. Three more were stopped unfinished.", "properties": {"electron barrier": {"bar": "missed, with an error in a change of substrate of 0.63 eV, against a bar of 0.40 and 1.31 for predicting no change", "least_change_taken_as_resolved": "0.65 eV"}, "hole barrier": {"bar": "missed, with an error in a change of substrate of 0.80 eV, against a bar of 0.40 and 1.71 for predicting no change", "least_change_taken_as_resolved": "0.8 eV"}}, "failed": {"a barrier's change between two metals on one substrate": "an error of 0.44 eV, against a bar of 0.40 and 0.38 for predicting no change", "work of separation": "an error in a change of 1.04 J/m², against a bar of 0.45 and 0.54 for predicting no change"}}, "known_limit": "Against measurements of liquid metals on crystals with a gap, this method's works of separation did worse than predicting no change. They are those of ideal, clean faces, and can be many times the measured ones, above all on diamond, SiC and nitrides. Our DFT code often warns that a k-mesh, which is shifted off Γ, lacks the crystal's symmetry. For 107 bulk crystals with that warning, the HSE06 gaps were within 0.1 eV of VASP's. Its effect on the slabs is untested.", "warnings": ["Nothing tests how far the two crystals would react in time, or whether this interface could be grown. Other faces, endings or oxygen contents can give very different values."], "substrate": {"formula": "Ga2O3", "space_group": "C2/m", "lattice_lengths_A": [12.235, 3.04, 5.807], "face": "(100)", "cells_in_the_ending": 1, "outer_planes_before_relaxing": "GaO₂, Ga at 1.0 Å, O₂ at 2.1 Å", "on_the_relaxed_bare_face": "each element's outermost atom lies at a depth of 0.0 Å for O and 0.3 Å for Ga", "hse06_gap_eV": 4.17, "r2scan_rvv10_gap_without_spin_orbit_coupling_eV": 2.97, "spin_orbit_coupling_included": true, "bare_ionisation_energy_eV": 8.13, "bare_electron_affinity_eV": 3.97}, "film": {"formula": "NbTe4", "space_group": "P4/mcc", "lattice_lengths_A": [6.55, 6.55, 6.895], "face": "(100)", "cells_in_the_ending": 1, "outer_planes_before_relaxing": "Te₂, Te₂ at 1.2 Å, Nb₂ at 2.1 Å", "on_the_relaxed_bare_face": "each element's outermost atom lies at a depth of 0.0 Å for Te and 2.2 Å for Nb", "note": "The lattice lengths are the unstrained crystal's, and the bare levels the strained film's.", "bare_work_function_eV": 4.87}, "fit": "2 cells of NbTe₄(100) on 5 of Ga₂O₃(100), with [010] along [011], in 88.3 Å² and 240 atoms; the film is strained by +1.0% and −3.3% in the plane and +0.4% along its normal", "values": {"electron_barrier_eV": 1.29, "hole_barrier_eV": 2.87, "work_of_separation_J_per_m2": 0.34, "shortest_distance_across_A": 3.09, "interface_dipole_eV": -0.39}, "standard_errors": {}, "definitions": {"electron_barrier_eV": "The substrate's conduction edge less the Fermi level.", "hole_barrier_eV": "The Fermi level less the substrate's valence edge.", "work_of_separation_J_per_m2": "The energy to part the interface into two relaxed slabs, with the film still strained.", "shortest_distance_across_A": "The shortest distance between an atom of the substrate and one of the film.", "interface_dipole_eV": "How far joining raises the film's levels against the substrate's, from where a common vacuum level puts them."}, "search": ["the learned potential PET-MAD, with D3's dispersion, relaxed 32 placings, and has a work of separation of 0.32 J/m² for this one", "Ga₂O₃ ends, before relaxing and in one cell of its face, in GaO₂, Ga at 1.0 Å, O₂ at 2.1 Å", "NbTe₄ ends, before relaxing and in one cell of its face, in Te₂, Te₂ at 1.2 Å, Nb₂ at 2.1 Å"], "other_endings": [], "bonding": "shortest distance across 3.09 Å (Te–Ga, the film's atom first); contacts within 1.17 times their covalent radii and 0.7 Å of both atoms' shortest: none", "structure": {"cell_A": [[3.04, 5.807, 0.0], [-12.159, 5.807, 0.0], [0.0, 0.0, 50.4]], "symbols": "O O Ga Ga O O Ga Ga O O O O Ga Ga O O Ga Ga O O O O Ga Ga O O Ga Ga O O O O Ga Ga O O Ga Ga O O O O Ga Ga O O Ga Ga O O O O Ga Ga O O Ga Ga O O O O Ga Ga O O Ga Ga O O O O Ga Ga O O Ga Ga O O O O Ga Ga O O Ga Ga O O O O Ga Ga O O Ga Ga O O O O Ga Ga O O Ga Ga O O O O Ga Ga O O Ga Ga O O O O Ga Ga O O Ga Ga O O O O Ga Ga O O Ga Ga O O O O Ga Ga O O Ga Ga O O O O Ga Ga O O Ga Ga O O O O Ga Ga O O Ga Ga O O O O Ga Ga O O Ga Ga O O O O Ga Ga O O Ga Ga O O O O Ga Ga O O Ga Ga O O Te Te Te Te Nb Nb Te Te Te Te Te Te Te Te Nb Nb Te Te Te Te Te Te Te Te Nb Nb Te Te Te Te Te Te Te Te Nb Nb Te Te Te Te", "substrate_atoms": 200, "positions_from_the_learned_potential_A": [[-7.6, 7.03, 7.48], [-7.6, 10.33, 7.5], [-9.12, 11.58, 7.76], [-7.6, 8.67, 8.36], [-9.12, 8.66, 9.42], [-9.12, 5.8, 9.65], [-10.64, 5.77, 10.67], [-6.08, 8.76, 11.37], [-7.6, 9.96, 11.51], [-7.6, 7.38, 11.58], [-9.12, 8.56, 13.4], [-6.08, 5.95, 13.48], [-7.6, 7.16, 13.56], [-9.12, 10.15, 14.37], [-7.6, 10.11, 15.41], [-7.6, 7.29, 15.49], [-9.12, 7.25, 16.53], [-7.6, 10.24, 17.34], [-9.12, 11.45, 17.42], [-9.12, 8.84, 17.51], [-7.6, 10.01, 19.34], [-7.6, 7.41, 19.42], [-9.12, 8.62, 19.5], [-10.64, 5.8, 20.31], [-9.12, 11.56, 21.35], [-9.12, 8.75, 21.44], [-7.6, 8.71, 22.47], [-6.08, 5.89, 23.28], [-7.6, 7.1, 23.36], [-7.6, 10.3, 23.45], [-9.12, 11.47, 25.28], [-6.08, 8.89, 25.34], [-7.6, 10.09, 25.45], [-9.12, 7.28, 26.17], [-7.6, 7.25, 27.2], [-7.59, 10.19, 27.42], [-9.12, 10.17, 28.46], [-7.6, 7.27, 29.08], [-9.12, 8.53, 29.36], [-9.11, 6.01, 29.38], [-4.56, 7.03, 7.48], [-7.6, 4.52, 7.5], [-9.12, 5.78, 7.76], [-4.56, 8.67, 8.36], [-6.08, 8.66, 9.42], [-6.08, 5.8, 9.65], [-7.6, 5.77, 10.67], [-6.08, 2.96, 11.37], [-7.6, 4.15, 11.51], [-4.56, 7.38, 11.58], [-6.08, 8.56, 13.4], [-3.04, 5.95, 13.48], [-4.56, 7.16, 13.56], [-6.08, 10.15, 14.37], [-7.6, 4.3, 15.41], [-4.56, 7.29, 15.49], [-6.08, 7.25, 16.53], [-7.6, 4.43, 17.34], [-9.12, 5.64, 17.42], [-6.08, 8.84, 17.51], [-7.6, 4.21, 19.34], [-4.56, 7.41, 19.42], [-6.08, 8.62, 19.5], [-7.6, 5.8, 20.31], [-9.12, 5.76, 21.35], [-6.08, 8.75, 21.44], [-4.56, 8.71, 22.47], [-3.04, 5.89, 23.28], [-4.56, 7.1, 23.36], [-7.6, 4.49, 23.45], [-9.12, 5.67, 25.28], [-6.08, 3.09, 25.35], [-7.6, 4.28, 25.45], [-6.08, 7.28, 26.17], [-4.56, 7.25, 27.2], [-7.61, 4.39, 27.42], [-9.12, 4.37, 28.47], [-4.57, 7.27, 29.09], [-6.09, 8.53, 29.36], [-6.08, 6.02, 29.38], [-1.52, 7.03, 7.48], [-4.56, 4.52, 7.5], [-6.08, 5.78, 7.76], [-4.56, 2.87, 8.36], [-3.04, 8.66, 9.42], [-3.04, 5.8, 9.65], [-4.56, 5.77, 10.67], [-3.04, 2.96, 11.37], [-4.56, 4.15, 11.51], [-1.52, 7.38, 11.58], [-3.04, 8.56, 13.4], [-0.0, 5.95, 13.48], [-1.52, 7.16, 13.56], [-6.08, 4.34, 14.37], [-4.56, 4.3, 15.41], [-1.52, 7.29, 15.49], [-3.04, 7.25, 16.53], [-4.56, 4.43, 17.34], [-6.08, 5.64, 17.42], [-6.08, 3.03, 17.51], [-4.56, 4.21, 19.34], [-1.52, 7.41, 19.42], [-3.04, 8.62, 19.5], [-4.56, 5.8, 20.31], [-6.08, 5.76, 21.35], [-6.08, 2.94, 21.44], [-4.56, 2.9, 22.47], [-0.0, 5.89, 23.28], [-1.52, 7.1, 23.36], [-4.56, 4.49, 23.45], [-6.08, 5.66, 25.28], [-3.04, 3.08, 25.35], [-4.56, 4.28, 25.46], [-3.04, 7.28, 26.19], [-1.52, 7.25, 27.21], [-4.56, 4.39, 27.42], [-6.08, 4.38, 28.46], [-1.52, 7.27, 29.11], [-3.06, 8.54, 29.34], [-3.05, 6.02, 29.37], [-10.64, 7.03, 7.48], [1.52, 4.52, 7.5], [-0.0, 5.78, 7.76], [-10.64, 8.67, 8.36], [-0.0, 2.85, 9.42], [-9.12, 11.61, 9.65], [1.52, 5.77, 10.67], [-9.12, 8.76, 11.37], [1.52, 4.15, 11.51], [-10.64, 7.38, 11.58], [0.0, 2.75, 13.4], [-9.12, 5.95, 13.48], [-10.64, 7.16, 13.56], [0.0, 4.34, 14.37], [1.52, 4.3, 15.41], [-10.64, 7.29, 15.49], [0.0, 1.44, 16.53], [1.52, 4.43, 17.34], [0.0, 5.64, 17.42], [0.0, 3.03, 17.51], [1.52, 4.21, 19.34], [-10.64, 7.41, 19.42], [0.0, 2.81, 19.5], [1.52, 5.8, 20.31], [0.0, 5.76, 21.35], [0.0, 2.94, 21.44], [-10.64, 8.71, 22.47], [-9.12, 5.89, 23.28], [-10.64, 7.1, 23.36], [1.52, 4.49, 23.45], [0.0, 5.67, 25.28], [-9.12, 8.9, 25.35], [1.52, 4.28, 25.46], [-0.0, 1.47, 26.19], [-10.63, 7.24, 27.2], [1.52, 4.38, 27.42], [-0.0, 4.37, 28.47], [-10.63, 7.27, 29.09], [0.01, 2.72, 29.36], [0.02, 0.2, 29.36], [-1.52, 1.22, 7.48], [-1.52, 4.52, 7.5], [-3.04, 5.78, 7.76], [-1.52, 2.87, 8.36], [-3.04, 2.85, 9.42], [-0.0, 5.8, 9.65], [-1.52, 5.77, 10.67], [-0.0, 2.96, 11.37], [-1.52, 4.15, 11.51], [-1.52, 1.57, 11.58], [-3.04, 2.75, 13.4], [-0.0, 0.14, 13.48], [-1.52, 1.35, 13.56], [-3.04, 4.34, 14.37], [-1.52, 4.3, 15.41], [-1.52, 1.48, 15.49], [0.0, 7.25, 16.53], [-1.52, 4.43, 17.34], [-3.04, 5.64, 17.42], [-3.04, 3.03, 17.51], [-1.52, 4.21, 19.34], [-1.52, 1.6, 19.42], [-3.04, 2.81, 19.5], [-1.52, 5.8, 20.31], [-3.04, 5.76, 21.35], [-3.04, 2.94, 21.44], [-1.52, 2.9, 22.47], [-0.0, 0.08, 23.28], [-1.52, 1.29, 23.36], [-1.52, 4.49, 23.45], [-3.04, 5.67, 25.28], [-0.0, 3.09, 25.35], [-1.52, 4.28, 25.46], [-3.04, 1.47, 26.19], [-1.52, 1.43, 27.21], [-1.52, 4.39, 27.42], [-3.04, 4.38, 28.47], [-1.52, 1.46, 29.11], [-3.03, 2.73, 29.35], [-0.0, 6.01, 29.37], [1.24, 5.98, 42.92], [-10.37, 5.67, 42.92], [-0.6, 2.61, 41.82], [-8.53, 9.04, 41.82], [-9.12, 4.37, 40.69], [-0.0, 0.01, 40.69], [0.56, 4.6, 39.81], [-9.69, 7.04, 39.81], [-1.09, 1.67, 38.57], [-8.05, 9.97, 38.56], [1.1, 5.63, 36.51], [-10.19, 6.01, 36.5], [-0.54, 2.7, 35.23], [-8.55, 8.94, 35.2], [-9.12, 4.37, 34.35], [-12.12, 5.82, 34.37], [0.63, 4.71, 33.21], [-9.71, 6.94, 33.17], [-1.23, 1.39, 32.24], [-7.88, 10.32, 32.15], [-4.84, 8.88, 42.92], [-4.29, 2.76, 42.92], [-6.68, 5.51, 41.82], [-2.45, 6.14, 41.82], [-3.04, 1.47, 40.69], [-6.08, 2.92, 40.69], [-5.52, 7.5, 39.81], [-3.61, 4.14, 39.81], [-7.17, 4.58, 38.57], [-1.97, 7.07, 38.56], [-5.02, 8.54, 36.5], [-4.14, 3.1, 36.51], [-6.65, 5.6, 35.2], [-2.5, 6.03, 35.24], [-3.04, 1.47, 34.41], [-6.11, 2.92, 34.37], [-5.49, 7.61, 33.17], [-3.67, 4.03, 33.22], [-7.31, 4.22, 32.16], [-1.81, 7.35, 32.24]], "relaxed_positions_A": [[-7.6, 7.03, 7.48], [-7.6, 10.33, 7.5], [-9.12, 11.58, 7.76], [-7.6, 8.67, 8.36], [-9.12, 8.66, 9.42], [-9.12, 5.8, 9.65], [-10.64, 5.77, 10.67], [-6.08, 8.76, 11.37], [-7.6, 9.96, 11.51], [-7.6, 7.38, 11.58], [-9.12, 8.56, 13.4], [-6.08, 5.95, 13.48], [-7.6, 7.16, 13.56], [-9.12, 10.15, 14.37], [-7.6, 10.11, 15.41], [-7.6, 7.29, 15.49], [-9.12, 7.25, 16.53], [-7.6, 10.24, 17.34], [-9.12, 11.45, 17.42], [-9.12, 8.84, 17.51], [-7.6, 10.01, 19.34], [-7.6, 7.41, 19.42], [-9.12, 8.62, 19.5], [-10.64, 5.8, 20.31], [-9.12, 11.56, 21.35], [-9.12, 8.75, 21.44], [-7.6, 8.71, 22.47], [-6.08, 5.89, 23.28], [-7.6, 7.1, 23.36], [-7.6, 10.3, 23.45], [-9.12, 11.47, 25.27], [-6.08, 8.89, 25.33], [-7.6, 10.09, 25.46], [-9.12, 7.28, 26.17], [-7.6, 7.25, 27.19], [-7.59, 10.18, 27.4], [-9.12, 10.17, 28.45], [-7.6, 7.27, 29.08], [-9.12, 8.52, 29.33], [-9.11, 6.01, 29.35], [-4.56, 7.03, 7.48], [-7.6, 4.52, 7.5], [-9.12, 5.78, 7.76], [-4.56, 8.67, 8.36], [-6.08, 8.66, 9.42], [-6.08, 5.8, 9.65], [-7.6, 5.77, 10.67], [-6.08, 2.96, 11.37], [-7.6, 4.15, 11.51], [-4.56, 7.38, 11.58], [-6.08, 8.56, 13.4], [-3.04, 5.95, 13.48], [-4.56, 7.16, 13.56], [-6.08, 10.15, 14.37], [-7.6, 4.3, 15.41], [-4.56, 7.29, 15.49], [-6.08, 7.25, 16.53], [-7.6, 4.43, 17.34], [-9.12, 5.64, 17.42], [-6.08, 8.84, 17.51], [-7.6, 4.21, 19.34], [-4.56, 7.41, 19.42], [-6.08, 8.62, 19.5], [-7.6, 5.8, 20.31], [-9.12, 5.76, 21.35], [-6.08, 8.75, 21.44], [-4.56, 8.71, 22.47], [-3.04, 5.89, 23.28], [-4.56, 7.1, 23.36], [-7.6, 4.49, 23.45], [-9.12, 5.66, 25.26], [-6.08, 3.08, 25.34], [-7.6, 4.28, 25.46], [-6.08, 7.28, 26.17], [-4.57, 7.25, 27.19], [-7.61, 4.39, 27.4], [-9.12, 4.37, 28.47], [-4.57, 7.27, 29.08], [-6.09, 8.52, 29.33], [-6.08, 6.01, 29.35], [-1.52, 7.03, 7.48], [-4.56, 4.52, 7.5], [-6.08, 5.78, 7.76], [-4.56, 2.87, 8.36], [-3.04, 8.66, 9.42], [-3.04, 5.8, 9.65], [-4.56, 5.77, 10.67], [-3.04, 2.96, 11.37], [-4.56, 4.15, 11.51], [-1.52, 7.38, 11.58], [-3.04, 8.56, 13.4], [0.0, 5.95, 13.48], [-1.52, 7.16, 13.56], [-6.08, 4.34, 14.37], [-4.56, 4.3, 15.41], [-1.52, 7.29, 15.49], [-3.04, 7.25, 16.53], [-4.56, 4.43, 17.34], [-6.08, 5.64, 17.42], [-6.08, 3.03, 17.51], [-4.56, 4.21, 19.34], [-1.52, 7.41, 19.42], [-3.04, 8.62, 19.5], [-4.56, 5.8, 20.31], [-6.08, 5.76, 21.35], [-6.08, 2.94, 21.44], [-4.56, 2.9, 22.47], [0.0, 5.89, 23.28], [-1.52, 7.1, 23.36], [-4.56, 4.49, 23.45], [-6.08, 5.66, 25.27], [-3.04, 3.08, 25.35], [-4.56, 4.28, 25.46], [-3.03, 7.27, 26.2], [-1.52, 7.24, 27.22], [-4.56, 4.39, 27.4], [-6.08, 4.38, 28.45], [-1.52, 7.27, 29.13], [-3.06, 8.53, 29.31], [-3.06, 6.01, 29.35], [-10.64, 7.03, 7.48], [1.52, 4.52, 7.5], [-0.0, 5.78, 7.76], [-10.64, 8.67, 8.36], [-0.0, 2.85, 9.42], [-9.12, 11.61, 9.65], [1.52, 5.77, 10.67], [-9.12, 8.76, 11.37], [1.52, 4.15, 11.51], [-10.64, 7.38, 11.58], [0.0, 2.75, 13.4], [-9.12, 5.95, 13.48], [-10.64, 7.16, 13.56], [0.0, 4.34, 14.37], [1.52, 4.3, 15.41], [-10.64, 7.29, 15.49], [0.0, 1.44, 16.53], [1.52, 4.43, 17.34], [0.0, 5.64, 17.42], [0.0, 3.03, 17.51], [1.52, 4.21, 19.34], [-10.64, 7.41, 19.42], [0.0, 2.81, 19.5], [1.52, 5.8, 20.31], [0.0, 5.76, 21.35], [0.0, 2.94, 21.44], [-10.64, 8.71, 22.47], [-9.12, 5.89, 23.28], [-10.64, 7.1, 23.36], [1.52, 4.49, 23.45], [0.0, 5.67, 25.27], [-9.12, 8.89, 25.33], [1.52, 4.28, 25.46], [-0.01, 1.47, 26.19], [-10.63, 7.24, 27.19], [1.52, 4.38, 27.4], [0.0, 4.37, 28.46], [-10.63, 7.27, 29.08], [0.02, 2.72, 29.33], [0.02, 0.2, 29.33], [-1.52, 1.22, 7.48], [-1.52, 4.52, 7.5], [-3.04, 5.78, 7.76], [-1.52, 2.87, 8.36], [-3.04, 2.85, 9.42], [-0.0, 5.8, 9.65], [-1.52, 5.77, 10.67], [-0.0, 2.96, 11.37], [-1.52, 4.15, 11.51], [-1.52, 1.57, 11.58], [-3.04, 2.75, 13.4], [0.0, 0.14, 13.48], [-1.52, 1.35, 13.56], [-3.04, 4.34, 14.37], [-1.52, 4.3, 15.41], [-1.52, 1.48, 15.49], [0.0, 7.25, 16.53], [-1.52, 4.43, 17.34], [-3.04, 5.64, 17.42], [-3.04, 3.03, 17.51], [-1.52, 4.21, 19.34], [-1.52, 1.6, 19.42], [-3.04, 2.81, 19.5], [-1.52, 5.8, 20.31], [-3.04, 5.76, 21.35], [-3.04, 2.94, 21.44], [-1.52, 2.9, 22.47], [0.0, 0.08, 23.28], [-1.52, 1.29, 23.36], [-1.52, 4.49, 23.45], [-3.04, 5.66, 25.27], [-0.0, 3.08, 25.34], [-1.52, 4.28, 25.46], [-3.04, 1.47, 26.21], [-1.52, 1.43, 27.22], [-1.52, 4.38, 27.41], [-3.04, 4.37, 28.46], [-1.52, 1.45, 29.13], [-3.03, 2.73, 29.32], [-0.01, 6.0, 29.34], [1.25, 5.98, 42.97], [-10.36, 5.66, 42.97], [-0.59, 2.6, 41.88], [-8.52, 9.04, 41.88], [-9.11, 4.37, 40.74], [0.01, 0.01, 40.75], [0.57, 4.6, 39.87], [-9.68, 7.04, 39.87], [-1.08, 1.67, 38.62], [-8.04, 9.97, 38.62], [1.11, 5.67, 36.51], [-10.21, 5.97, 36.5], [-0.54, 2.71, 35.26], [-8.56, 8.93, 35.23], [-9.12, 4.37, 34.35], [-12.14, 5.82, 34.36], [0.6, 4.67, 33.26], [-9.7, 6.97, 33.22], [-1.24, 1.38, 32.21], [-7.88, 10.33, 32.14], [-4.83, 8.88, 42.97], [-4.28, 2.76, 42.97], [-6.67, 5.51, 41.88], [-2.44, 6.13, 41.88], [-3.03, 1.46, 40.74], [-6.07, 2.92, 40.75], [-5.51, 7.5, 39.87], [-3.61, 4.13, 39.87], [-7.16, 4.57, 38.62], [-1.96, 7.06, 38.62], [-4.99, 8.58, 36.5], [-4.16, 3.07, 36.51], [-6.64, 5.61, 35.23], [-2.51, 6.03, 35.26], [-3.04, 1.47, 34.39], [-6.1, 2.92, 34.35], [-5.5, 7.57, 33.22], [-3.64, 4.06, 33.26], [-7.33, 4.21, 32.14], [-1.8, 7.36, 32.21]], "largest_force_eV_per_A": 0.063}, "run_times": ["structure search with the learned potential PET-MAD and D3 (240 atoms): 637 s on 16 vCPUs (AMD EPYC).", "r²SCAN+rVV10 potentials and edges of a bulk crystal in our DFT code (10 atoms): 6 s on 16 vCPUs (AMD EPYC).", "HSE06 band edges of a bulk crystal in our DFT code (10 atoms): 10 s on 16 vCPUs (AMD EPYC).", "r²SCAN+rVV10 relaxation of a slab in our DFT code, 3 runs (40 to 240 atoms): 46 to 1,524 s each on 16 vCPUs (AMD EPYC, Intel Xeon).", "r²SCAN+rVV10 single point of a slab in our DFT code, 2 runs (200 to 240 atoms): 227 to 489 s each on 60 vCPUs (Intel Xeon).", "r²SCAN+rVV10 single point of a slab in our DFT code (40 atoms): 63 s on 16 vCPUs (AMD EPYC)."]}